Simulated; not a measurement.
{"reaction": "SiH(N(CH3)2)3 + SiH2Cl2 → SiCl(N(CH3)2)3 + SiH3Cl", "what": "Exchange of ligands in the gas: H on Si changes places with Cl on the Si of SiH2Cl2.", "about": "One reaction of two uncharged molecules in the gas. The first is a precursor for atomic layer or chemical vapour deposition, a fragment of one or the product of its earlier exchanges, and the other a co-reactant, etchant, by-product or radical that it may meet. Such reactions run where doses overlap, and are only analogues of those on a surface. The reaction was listed by rule, so the same pair may react faster in another way, and its molecules may never have been made. Each is taken as a monomer, though some, such as BH3 and many of Al's, dimerise. Formulas show which atoms are joined, and no multiple bonds.", "method": {"program": "PySCF 2.15.1, in Gaussian basis sets with density fitting. Elements beyond Kr have scalar-relativistic core potentials, and lighter ones no relativity.", "search": "The learned potential OrbMol-v2 searched each molecule's shapes, conformers and spins. It sought the path from random guesses with the bonds half made, and by drawing the free molecules together, and followed each saddle down on both sides. Isomers of one complex are taken to interconvert freely.", "structures": "The lowest few forms of each molecule and the lowest path's saddles were relaxed in ωB97X-D3(BJ), in def2-TZVP with def2-SVP on C and H. So were that path's intermediates, and the reactants' complex and the deepest one where the potential binds them by over 34 kJ/mol, in one whole spin. That functional also gave the harmonic vibrations (by finite differences), the dipoles, the Mayer bond orders and the Hirshfeld charges, whose free atoms are spherical, spin-restricted Hartree–Fock ones.", "energies": "Single points on those structures in def2-TZVPD, with no counterpoise correction. ωB97M-V is the main method, and each molecule has the spin that is lowest in it. Open shells are unrestricted, and so is a singlet saddle, pair's complex or molecule with a partly filled d shell, where ωB97X-D3(BJ) finds that lower. Those states were tested for stability only in that functional, from which the others start. The d⁰ molecules of Cr, Ru and Os were tested too, unless a doubt says otherwise, but are taken as open shells only where all four functionals prefer that by 8 kJ/mol or more, since exact exchange favours it. Other singlet molecules are restricted and untested. r²SCAN has no exact exchange, and usually puts barriers too low. Spin–orbit coupling is left out, but for the levels of free O, OH and halogen atoms, which are from separate first-order PBE0 runs in our DFT code.", "thermal_terms": "Ideal gases at 1 bar, of rigid rotors with unscaled harmonic vibrations, each in one conformer. The entropy of modes under about 100 cm⁻¹ is damped by Grimme's formula. All the methods share these terms.", "rates": "Transition-state theory from the free reactants over each saddle, with Eckart's tunnelling. That is in series with their meeting, as hard spheres 5 Å across, and with the products' parting, by detailed balance with such a meeting (or for a single product, with its falling apart at kT/h). They're forward rates, in the limit of high pressure, with any complex in a steady state. An error of 10 kJ/mol changes one eightfold at 300 °C. The shared entropies' error can be tenfold too, and isn't in the spread."}, "known_errors": ["Against measurements on small molecules, ωB97M-V missed three of our five marks. Its reaction enthalpies are off by 7 kJ/mol on average (8%) in 27 cases with no transition metal, which passed, and by 20 (24%) in 14 with one, which missed. Its 16 rates of abstraction are off threefold on average, which passed. Its 12 other rates are off twentyfold, and their changes between like cases by 106%, which missed. The worst are its only two of transition metals: Ti(NMe2)4 with NH3 is ten million times too slow, for no known reason, and Fe(CO)4 with H2, which changes spin, 20,000 times too fast. Its 20 activation energies are off by 7 kJ/mol (42%), which missed. In that order CCSD(T), which lacks that Ti case, is off by 6%, 16%, elevenfold, eightfold and 21%. Four more cases have no calculated rate. Nearly all the rates are of silanes and germanes, and none is of Mo, W, Ru, Rh or Ir, nor of an exchange between centres, a silylation, an addition to an oxo or a transfer of O.", "In 47 random cases with a rate, most of them small, a separate search from other random starts gave one over ten times higher in 1 (2%), by 300,000 times, and over ten times lower in 2.", "DFT refines only the potential's lowest saddle for a stage, unless that fails. "], "molecules": {"SiH(N(CH3)2)3": {"spin": "singlet", "reacting_bonds": ["Si–H 1.49 Å, order 0.97"], "charges_e": ["Si +0.41"], "dipole_D": 1.03, "symmetry_number": 3}, "SiH2Cl2": {"spin": "singlet", "reacting_bonds": ["Si–Cl 2.04 Å, order 1.18"], "charges_e": ["Si +0.35"], "dipole_D": 1.23, "symmetry_number": 2}, "SiCl(N(CH3)2)3": {"spin": "singlet", "reacting_bonds": ["Si–Cl 2.09 Å, order 1.10"], "charges_e": ["Si +0.44"], "dipole_D": 2.37, "symmetry_number": 1}, "SiH3Cl": {"spin": "singlet", "reacting_bonds": ["Si–H 1.48 Å, order 0.95"], "charges_e": ["Si +0.34"], "dipole_D": 1.34, "symmetry_number": 3}}, "reaction_enthalpy_at_298_K_kJ_mol": {"ωB97M-V": -26.2, "PW6B95-D3(BJ)": -25.6, "PBE0-D3(BJ)": -25.0, "r²SCAN-D4": -24.5, "range": "1.7 kJ/mol, 7% of their mean size", "signs": "agree"}, "of_which_zero_point_kJ_mol": -1.0, "reaction_entropy_at_298_K_J_mol_K": 0.6, "ωB97M-V_reaction_free_energy_at_1_bar_kJ_mol": {"100 °C": -26.2, "200 °C": -26.0, "300 °C": -25.8, "400 °C": -25.6}, "paths": [{"whole_spin": "singlet", "tries": 224, "path": "The lowest found. A lower one may exist.", "stages": [{"saddle_between": "the reactants' complex and the products' complex, by descents on the potential, whose saddle is like this one", "imaginary_mode_cm-1": "150i", "enthalpy_over_the_free_reactants_at_298_K_kJ_mol": {"ωB97M-V": 118.8, "PW6B95-D3(BJ)": 106.5, "PBE0-D3(BJ)": 111.0, "r²SCAN-D4": 113.5, "range": "12.3 kJ/mol, 11% of their mean size", "signs": "agree"}, "of_which_zero_point_kJ_mol": 9.7, "entropy_at_298_K_J_mol_K": -192.1, "parting": ["Si–H 1.87 Å, order 0.28", "Si–Cl 2.36 Å, order 0.61"], "forming": ["Si–Cl 2.78 Å, order 0.35", "Si–H 1.52 Å, order 0.64"], "other_bonds_between_the_two": ["Si–Si 3.04 Å, order 0.15"], "charge_on_the_first_reactants_atoms_e": 0.33, "structure_Å": "C 0.00 0.00 0.00; H 0.41 0.47 -0.90; H -1.09 -0.12 -0.13; H 0.44 -1.01 0.10; N 0.30 0.79 1.19; C -0.16 0.13 2.40; H 0.13 0.68 3.31; H -1.25 0.02 2.40; H 0.29 -0.88 2.47; Si 1.11 2.28 1.08; H 0.18 2.56 2.68; N 2.66 2.37 1.72; C 3.17 1.29 2.56; H 2.55 0.39 2.46; H 3.19 1.58 3.62; H 4.20 1.03 2.25; C 3.52 3.54 1.73; H 3.04 4.39 1.23; H 4.48 3.32 1.22; H 3.75 3.85 2.76; N 0.91 2.82 -0.51; C 1.92 3.62 -1.19; H 2.93 3.29 -0.91; H 1.81 4.70 -0.96; H 1.81 3.49 -2.28; C -0.44 3.09 -0.99; H -1.18 2.52 -0.41; H -0.53 2.79 -2.05; H -0.69 4.16 -0.90; Cl 0.43 4.91 1.66; Si 0.42 3.68 3.68; H -0.80 4.40 4.09; H 1.77 4.21 3.92; Cl 0.46 2.24 5.29"}]}], "rates": {"°C": [100, 200, 300, 400], "log10_rate_constant_cm3_per_molecule_and_s": {"ωB97M-V": [-33.1, -29.4, -26.9, -25.1], "PW6B95-D3(BJ)": [-31.4, -28.0, -25.8, -24.2], "PBE0-D3(BJ)": [-32.0, -28.5, -26.2, -24.5], "r²SCAN-D4": [-32.3, -28.8, -26.4, -24.7], "range": [1.7, 1.4, 1.1, 0.9]}, "ωB97M-V_log10_chance_per_collision": [-23.5, -19.9, -17.4, -15.7], "ωB97M-V_limited_at_300_°C_by": "a saddle", "ωB97M-V_tunnelling_factor_at_the_highest_saddle": [1.0, 1.0, 1.0, 1.0]}, "doubts": ["Some of these results are doubtful; see the notes after them."], "notes_on_the_results": {"doubts": ["On the potential the singlet saddle's descent towards the reactants stops in a strained form, about 81 kJ/mol over them. The way between the two wasn't sought, so the barrier may be higher."]}, "run_times": ["search over shapes, conformers and spins, with the learned potential OrbMol-v2, 2 runs (29 atoms): 78 to 83 s each on 16 vCPUs (AMD EPYC, Intel Xeon).", "ωB97X-D3(BJ) relaxations and vibrations, and single points in four functionals, in PySCF, 2 runs (29 atoms): 1,733 to 3,225 s each on 16 vCPUs (AMD EPYC).", "search over shapes, conformers and spins, with the learned potential OrbMol-v2, 2 runs (5 atoms): 12 to 13 s each on 4 vCPUs (AMD EPYC, Intel Xeon).", "ωB97X-D3(BJ) relaxations and vibrations, and single points in four functionals, in PySCF, 2 runs (5 atoms): 37 to 66 s each on 4 vCPUs (AMD EPYC).", "search for a reaction's path, with the learned potential OrbMol-v2, 2 runs (34 atoms): 2,379 to 3,048 s each on 16 vCPUs (AMD EPYC).", "ωB97X-D3(BJ) saddle search and vibrations, and single points in four functionals, in PySCF (34 atoms): 9,575 s on 16 vCPUs (AMD EPYC)."]}